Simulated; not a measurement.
{"series": "Slip in fcc Ag", "what_changes": "the fault or slip", "about": "These values are gathered from the members' own records, and the series may have further members that aren't given here. A pair of members is compared in the methods that have both. The methods disagree on it if two put it in opposite orders, each by more than any stated margin, and it's otherwise too close to tell if one is within that margin. Signs are counted likewise. A percentage is null where the mean size is within the margin. Agreement between methods doesn't show that they're right.", "quantities": [{"quantity": "the highest energy on the straight path, in mJ/m²", "methods_and_checks": ["r²SCAN relaxed a member in our DFT code, with plane waves and PAW, and any other functional is a single point on that structure, scaled to its own volume but for HSE06 and TASK. The energy of slip hasn't been checked against measurements."], "members": [{"member": "slip by 1/2[1 -1 0] on (1 1 0)", "r2SCAN": 418.0, "PBEsol": 503.0, "RPBE": 343.0, "LDA": 544.0}, {"member": "slip by 1/2[1 -1 0] on (1 1 1)", "r2SCAN": 308.0, "PBEsol": 367.0, "RPBE": 252.0, "LDA": 396.0}, {"member": "slip by 1/2[1 1 0] on (0 0 1)", "r2SCAN": 440.0, "PBEsol": 531.0, "RPBE": 359.0, "LDA": 569.0, "r2SCAN in VASP": 438.0}, {"member": "slip by 1/6[1 1 -2] on (1 1 1)", "r2SCAN": 103.0, "PBEsol": 121.0, "RPBE": 83.8, "LDA": 131.0}, {"member": "slip by 1/6[1 1 -2] on (1 1 1), beside an intrinsic fault, as in twinning", "r2SCAN": 112.0, "PBEsol": 134.0, "RPBE": 90.0, "LDA": 146.0}], "agreement": {"margin": 5.0, "all methods": {"on_each_member's_sign": {"agree": 5, "disagree": 0}, "on_each_pair's_order": {"agree": 10, "disagree": 0}}, "PBEsol against r2SCAN": {"on_each_member's_sign": {"agree": 5, "disagree": 0}, "on_each_pair's_order": {"agree": 10, "disagree": 0}, "mean_difference": 55.0, "mean_absolute_difference_as_percent_of_the_mean_size": 19.9, "mean_absolute_difference_in_changes_between_members_as_percent_of_their_mean_size": 21.3}, "RPBE against r2SCAN": {"on_each_member's_sign": {"agree": 5, "disagree": 0}, "on_each_pair's_order": {"agree": 10, "disagree": 0}, "mean_difference": -50.6, "mean_absolute_difference_as_percent_of_the_mean_size": 18.3, "mean_absolute_difference_in_changes_between_members_as_percent_of_their_mean_size": 18.0}, "LDA against r2SCAN": {"on_each_member's_sign": {"agree": 5, "disagree": 0}, "on_each_pair's_order": {"agree": 10, "disagree": 0}, "mean_difference": 81.0, "mean_absolute_difference_as_percent_of_the_mean_size": 29.3, "mean_absolute_difference_in_changes_between_members_as_percent_of_their_mean_size": 30.0}}}]}